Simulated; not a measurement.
{"reaction": "Rh(hfac)(CO)2 + H2 → RhH2(hfac)(CO)2", "what": "Oxidative addition in the gas: the metal inserts into the H–H bond of H2.", "abbreviations": {"hfac": "hexafluoroacetylacetonate, C5HO2F6"}, "about": "One reaction of two uncharged molecules in the gas. The first is a precursor for atomic layer or chemical vapour deposition, a fragment of one or the product of its earlier exchanges, and the other a co-reactant, etchant, by-product or radical that it may meet. Such reactions run where doses overlap, and are only analogues of those on a surface. The reaction was listed by rule, so the same pair may react faster in another way, and its molecules may never have been made. Each is taken as a monomer, though some, such as BH3 and many of Al's, dimerise. Formulas show which atoms are joined, and no multiple bonds.", "method": {"program": "PySCF 2.15.1, in Gaussian basis sets with density fitting. Elements beyond Kr have scalar-relativistic core potentials, and lighter ones no relativity.", "search": "The learned potential OrbMol-v2 searched each molecule's shapes, conformers and spins. It sought the path from random guesses with the bonds half made, and by drawing the free molecules together, and followed each saddle down on both sides. Isomers of one complex are taken to interconvert freely.", "structures": "The lowest few forms of each molecule and the lowest path's saddles were relaxed in ωB97X-D3(BJ), in def2-TZVP with def2-SVP on C and H. So were that path's intermediates, and the reactants' complex and the deepest one where the potential binds them by over 34 kJ/mol, in one whole spin. That functional also gave the harmonic vibrations (by finite differences), the dipoles, the Mayer bond orders and the Hirshfeld charges, whose free atoms are spherical, spin-restricted Hartree–Fock ones.", "energies": "Single points on those structures in def2-TZVPD, with no counterpoise correction. ωB97M-V is the main method, and each molecule has the spin that is lowest in it. Open shells are unrestricted, and so is a singlet saddle, pair's complex or molecule with a partly filled d shell, where ωB97X-D3(BJ) finds that lower. Those states were tested for stability only in that functional, from which the others start. The d⁰ molecules of Cr, Ru and Os were tested too, unless a doubt says otherwise, but are taken as open shells only where all four functionals prefer that by 8 kJ/mol or more, since exact exchange favours it. Other singlet molecules are restricted and untested. r²SCAN has no exact exchange, and usually puts barriers too low. Spin–orbit coupling is left out, but for the levels of free O, OH and halogen atoms, which are from separate first-order PBE0 runs in our DFT code.", "thermal_terms": "Ideal gases at 1 bar, of rigid rotors with unscaled harmonic vibrations, each in one conformer. The entropy of modes under about 100 cm⁻¹ is damped by Grimme's formula. All the methods share these terms.", "rates": "Transition-state theory from the free reactants over each saddle, with Eckart's tunnelling. That is in series with their meeting, as hard spheres 5 Å across, and with the products' parting, by detailed balance with such a meeting (or for a single product, with its falling apart at kT/h). They're forward rates, in the limit of high pressure, with any complex in a steady state. An error of 10 kJ/mol changes one eightfold at 300 °C. The shared entropies' error can be tenfold too, and isn't in the spread."}, "known_errors": ["Against measurements on small molecules, ωB97M-V missed three of our five marks. Its reaction enthalpies are off by 7 kJ/mol on average (8%) in 27 cases with no transition metal, which passed, and by 20 (24%) in 14 with one, which missed. Its 16 rates of abstraction are off threefold on average, which passed. Its 12 other rates are off twentyfold, and their changes between like cases by 106%, which missed. The worst are its only two of transition metals: Ti(NMe2)4 with NH3 is ten million times too slow, for no known reason, and Fe(CO)4 with H2, which changes spin, 20,000 times too fast. Its 20 activation energies are off by 7 kJ/mol (42%), which missed. In that order CCSD(T), which lacks that Ti case, is off by 6%, 16%, elevenfold, eightfold and 21%. Four more cases have no calculated rate. Nearly all the rates are of silanes and germanes, and none is of Mo, W, Ru, Rh or Ir, nor of an exchange between centres, a silylation, an addition to an oxo or a transfer of O.", "In 47 random cases with a rate, most of them small, a separate search from other random starts gave one over ten times higher in 1 (2%), by 300,000 times, and over ten times lower in 2.", "DFT refines only the potential's lowest saddle for a stage, unless that fails. "], "molecules": {"Rh(hfac)(CO)2": {"spin": "singlet", "charges_e": ["Rh +0.25"], "dipole_D": 1.22, "symmetry_number": 2}, "H2": {"spin": "singlet", "reacting_bonds": ["H–H 0.76 Å, order 1.00"], "dipole_D": 0.0, "symmetry_number": 2}, "RhH2(hfac)(CO)2": {"search": "This form is from a further search, which made its ligands change places. It's 12 kJ/mol under the first search's in ωB97M-V, from which the path was sought.", "spin": "singlet", "reacting_bonds": ["Rh–H 1.54 Å, order 0.90"], "charges_e": ["Rh +0.32"], "dipole_D": 2.42, "symmetry_number": 2}}, "the_parted_bond_in_the_product": "H–H 2.06 Å, order 0.00", "reaction_enthalpy_at_298_K_kJ_mol": {"ωB97M-V": 24.7, "PW6B95-D3(BJ)": 44.5, "PBE0-D3(BJ)": 34.8, "r²SCAN-D4": 29.9, "range": "19.8 kJ/mol, 59% of their mean size", "signs": "agree"}, "of_which_zero_point_kJ_mol": 16.8, "reaction_entropy_at_298_K_J_mol_K": -115.0, "ωB97M-V_reaction_free_energy_at_1_bar_kJ_mol": {"100 °C": 67.9, "200 °C": 80.1, "300 °C": 92.4, "400 °C": 104.8}, "paths": [{"whole_spin": "singlet", "tries": 216, "path": "The lowest found. A lower one may exist.", "stages": [{"saddle_between": "the reactants' complex and the product, by descents on the potential, whose saddle is like this one", "imaginary_mode_cm-1": "185i", "enthalpy_over_the_free_reactants_at_298_K_kJ_mol": {"ωB97M-V": 81.7, "PW6B95-D3(BJ)": 96.3, "PBE0-D3(BJ)": 86.6, "r²SCAN-D4": 84.1, "range": "14.6 kJ/mol, 17% of their mean size", "signs": "agree"}, "of_which_zero_point_kJ_mol": 9.9, "entropy_at_298_K_J_mol_K": -105.2, "parting": ["H–H 0.95 Å, order 0.52"], "forming": ["Rh–H 1.68 Å, order 0.47", "Rh–H 1.65 Å, order 0.53"], "charge_on_the_first_reactants_atoms_e": -0.02, "structure_Å": "Rh 0.00 0.00 0.00; C 1.83 0.73 -0.30; O 2.87 1.10 -0.54; C -0.79 1.68 -0.16; O -1.28 2.70 -0.25; O 0.81 -1.88 0.09; C 1.08 -2.54 1.13; C 0.92 -2.23 2.47; H 1.22 -2.97 3.21; C 0.37 -1.00 2.94; O -0.01 -0.03 2.29; C 0.23 -0.81 4.48; F -1.04 -0.54 4.79; F 0.99 0.22 4.88; F 0.61 -1.89 5.18; C 1.67 -3.93 0.77; F 0.79 -4.63 0.04; F 1.98 -4.66 1.85; F 2.79 -3.77 0.05; H -1.45 -0.74 -0.42; H -0.97 -0.55 -1.22"}]}], "rates": {"°C": [100, 200, 300, 400], "log10_rate_constant_cm3_per_molecule_and_s": {"ωB97M-V": [-23.4, -20.8, -19.2, -18.0], "PW6B95-D3(BJ)": [-25.4, -22.4, -20.5, -19.1], "PBE0-D3(BJ)": [-24.1, -21.4, -19.6, -18.4], "r²SCAN-D4": [-23.7, -21.1, -19.4, -18.2], "range": [2.0, 1.6, 1.3, 1.1]}, "ωB97M-V_log10_chance_per_collision": [-14.6, -12.1, -10.5, -9.3], "ωB97M-V_limited_at_300_°C_by": "a saddle", "ωB97M-V_tunnelling_factor_at_the_highest_saddle": [1.0, 1.0, 1.0, 1.0]}, "doubts": ["A single product has to lose its energy in collisions, so at a reactor's low pressure the rate can be far lower, or the product may fall apart in another way."], "run_times": ["search over shapes, conformers and spins, with the learned potential OrbMol-v2, 3 runs (2 to 21 atoms): 12 to 108 s each on 4 vCPUs (AMD EPYC, Intel Xeon).", "ωB97X-D3(BJ) relaxations and vibrations, and single points in four functionals, in PySCF, 3 runs (19 to 21 atoms): 2,607 to 3,982 s each on 32 vCPUs (AMD EPYC, Intel Xeon).", "ωB97X-D3(BJ) relaxations and vibrations, and single points in four functionals, in PySCF (2 atoms): 8 s on 4 vCPUs (AMD EPYC).", "search for a reaction's path, with the learned potential OrbMol-v2, 2 runs (21 atoms): 633 to 1,464 s each on 16 vCPUs (AMD EPYC).", "ωB97X-D3(BJ) saddle search and vibrations, and single points in four functionals, in PySCF (21 atoms): 2,717 s on 32 vCPUs (Intel Xeon).", "search for forms with the ligands in other places, with the learned potential OrbMol-v2 (21 atoms): 55 s on 4 vCPUs (AMD EPYC)."]}